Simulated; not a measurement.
{"material": "I-42d AgGaTe₂(101) on Pnnm RuP₂(010)", "family": "junctions of semiconductors and insulators", "design": {"substrate": "RuP2", "film": "AgGaTe2", "fit": 1}, "method": "One abrupt interface between two stoichiometric slabs in vacuum, at 0 K, with the film strained to the substrate. Indices are on the axes of each space group's standard setting. Each crystal was relaxed beforehand in r²SCAN+rVV10 in VASP. The learned potential PET-MAD ranked its faces and endings, and with D3 chose the arrangement, and but for magnetic metals and some other magnets set the film's thinning and inner displacements and each slab's far face, which DFT holds as they are. r²SCAN+rVV10 in our DFT code (PAW, 480 eV, dipole correction) relaxed up to 6 Å on each side of the interface, and the same atoms of each slab alone, for up to three pairs of endings. The values are those of the pair with the highest work of separation less the cost of its two cuts, which is the potential's less what the bare slabs gain in DFT. Band edges are those of the unstrained bulk crystals in HSE06, plus any spin–orbit shift from r²SCAN in VASP, lined up by the atoms' potentials in each slab's middle, and followed to the interface along any field there.", "check_against_measurements": {"summary": "The valence offsets were compared with published measurements on 103 pairs, whatever face was measured, and the conduction offsets on 40, many of them derived from measured gaps. They were 0.91 and 0.93 eV off (root mean square). Half of the valence offsets were within 0.38 eV, but 19 missed by over 1 eV, and the worst by 3.9 eV. Sorted afterwards, those with a face that is said to be made neutral by a partly filled plane, or with a warning of a field, did no better than predicting no change, and those with a gap of over 6 eV were about 1.2 eV off. The work and the dipole are unchecked. About a fifth of the library was added after this comparison: most of its magnets, ordered alloys and semimetals, every crystal of over 24 atoms, and those with Pr, Nd or a noble gas.", "properties": {"valence offset": {"bar": "missed, with a mean error in a change of 0.92 eV, against a bar of 0.35 and 1.76 for predicting no change", "least_change_taken_as_resolved": "0.95 eV"}, "conduction offset": {"bar": "missed, with a mean error in a change of 0.70 eV, against a bar of 0.35 and 1.42 for predicting no change", "least_change_taken_as_resolved": "0.95 eV"}}}, "known_limit": "Our DFT code often warns that a k-mesh, which is shifted off Γ, lacks the crystal's symmetry. For 107 bulk crystals with that warning, the HSE06 gaps were within 0.1 eV of VASP's. Its effect on the slabs is untested.", "warnings": ["Nothing tests how far the two crystals would react in time, or whether this interface could be grown. Other faces, endings or oxygen contents can give very different values."], "caution": "Some of these results are doubtful; see the notes after them.", "substrate": {"formula": "RuP2", "space_group": "Pnnm", "lattice_lengths_A": [5.105, 5.891, 2.889], "face": "(010)", "cells_in_the_ending": 1, "outer_planes_before_relaxing": "P, Ru at 0.7 Å, P at 1.5 Å, P at 2.9 Å", "on_the_relaxed_bare_face": "each element's outermost atom lies at a depth of 0.0 Å for P and 0.9 Å for Ru", "hse06_gap_eV": 1.05, "r2scan_rvv10_gap_without_spin_orbit_coupling_eV": 0.61, "spin_orbit_coupling_included": true, "bare_ionisation_energy_eV": 6.23, "bare_electron_affinity_eV": 5.19}, "film": {"formula": "AgGaTe2", "space_group": "I-42d", "lattice_lengths_A": [6.32, 6.32, 12.068], "face": "(101)", "cells_in_the_ending": 1, "outer_planes_before_relaxing": "Te, Ga at 0.6 Å, Te at 1.3 Å, Ga at 2.0 Å", "on_the_relaxed_bare_face": "each element's outermost atom lies at a depth of 0.0 Å for Te, 1.2 Å for Ga and 3.2 Å for Ag", "note": "The lattice lengths are the unstrained crystal's, and the bare levels the strained film's.", "hse06_gap_eV": 1.06, "r2scan_rvv10_gap_without_spin_orbit_coupling_eV": 0.77, "spin_orbit_coupling_included": true, "bare_ionisation_energy_eV": 5.24, "bare_electron_affinity_eV": 4.18}, "fit": "2 cells of AgGaTe₂(101) on 6 of RuP₂(010), with [11-1] along [102], in 88.5 Å² and 208 atoms; the film is strained by +2.9% and −0.1% in the plane and −1.2% along its normal", "values": {"valence_offset_eV": 0.66, "conduction_offset_eV": 0.68, "work_of_separation_J_per_m2": 0.94, "shortest_distance_across_A": 2.35, "interface_dipole_eV": -0.32, "alignment": "staggered (type II), with the lower conduction edge in RuP₂ and the higher valence edge in AgGaTe₂"}, "standard_errors": {}, "definitions": {"valence_offset_eV": "The film's valence edge less the substrate's.", "conduction_offset_eV": "The film's conduction edge less the substrate's.", "work_of_separation_J_per_m2": "The energy to part the interface into two relaxed slabs, with the film still strained.", "shortest_distance_across_A": "The shortest distance between an atom of the substrate and one of the film.", "interface_dipole_eV": "How far joining raises the film's levels against the substrate's, from where a common vacuum level puts them."}, "search": ["the learned potential PET-MAD, with D3's dispersion, relaxed 32 placings of 2 pairs of endings, and has a work of separation of 1.04 J/m² for this one", "RuP₂ ends, before relaxing and in one cell of its face, in P, Ru at 0.7 Å, P at 1.5 Å, P at 2.9 Å", "AgGaTe₂ ends, before relaxing and in one cell of its face, in Te, Ga at 0.6 Å, Te at 1.3 Å, Ga at 2.0 Å"], "other_endings": ["in the same DFT with AgGaTe₂ ending in Ag, Te at 0.7 Å, Ag at 1.4 Å, Te at 2.2 Å, which ranks 0.21 J/m² behind: valence offset +0.34 eV, conduction offset +0.36 eV, dipole −0.75 eV and work of separation 0.74 J/m², with a bare ionisation energy of 5.14 eV for AgGaTe₂ and Ag–P nearest across (its joined cell's furthest atom, of Ag, moved 1.79 Å; less sure, for next to no gap in the joined cell, a rearranged joined cell and a rearranged bare slab)"], "bonding": "shortest distance across 2.35 Å (Ga–P, the film's atom first); contacts within 1.17 times their covalent radii and 0.7 Å of both atoms' shortest: Ga–P 3.4 per nm² at 2.35–2.59 Å, Ga–Ru 1.1 per nm² at 2.52 Å, Te–P 2.3 per nm² at 2.56–2.57 Å, Te–Ru 3.4 per nm² at 2.79–3.16 Å", "structure": {"cell_A": [[5.778, 5.105, 0.0], [-5.778, 10.209, 0.0], [0.0, 0.0, 57.6]], "symbols": "P Ru P P Ru P P Ru P P Ru P P Ru P P Ru P P Ru P P Ru P P Ru P P Ru P P Ru P P Ru P P Ru P P Ru P P Ru P P Ru P P Ru P P Ru P P Ru P P Ru P P Ru P P Ru P P Ru P P Ru P P Ru P P Ru P P Ru P P Ru P P Ru P P Ru P P Ru P P Ru P P Ru P P Ru P P Ru P P Ru P P Ru P P Ru P P Ru P P Ru P P Ru P P Ru P P Ru P P Ru P P Ru P P Ru P P Ru P P Ru P Ag Te Ag Te Ga Te Ga Te Ag Te Ag Te Ga Te Ga Te Ag Te Ag Te Ga Te Ga Te Ag Te Ag Te Ga Te Ga Te Ag Te Ag Te Ga Te Ga Te Ag Te Ag Te Ga Te Ga Te Ag Te Ag Te Ga Te Ga Te Ag Te Ag Te Ga Te Ga Te", "substrate_atoms": 144, "positions_from_the_learned_potential_A": [[-2.89, 9.4, 6.68], [-1.45, 7.69, 7.48], [-2.89, 5.96, 8.13], [-1.44, 8.49, 9.57], [-2.89, 5.11, 10.34], [-1.44, 6.82, 11.06], [-2.89, 9.38, 12.53], [-1.44, 7.66, 13.27], [-2.89, 5.93, 14.02], [-1.44, 8.48, 15.47], [-2.89, 5.1, 16.22], [-1.44, 6.83, 16.96], [-2.89, 9.38, 18.42], [-1.44, 7.66, 19.16], [-2.89, 5.93, 19.91], [-1.44, 8.48, 21.36], [-2.89, 5.1, 22.11], [-1.44, 6.83, 22.85], [-2.87, 9.4, 24.33], [-1.44, 7.66, 25.05], [-2.9, 5.94, 25.81], [-1.4, 8.56, 27.23], [-2.94, 5.19, 27.95], [-1.37, 6.83, 28.6], [2.89, 4.3, 6.68], [-1.45, 12.8, 7.48], [-2.89, 11.07, 8.13], [-1.44, 13.6, 9.57], [-2.89, 10.21, 10.34], [-1.44, 11.93, 11.06], [2.89, 4.28, 12.53], [-1.44, 12.76, 13.27], [-2.89, 11.04, 14.02], [-1.44, 13.59, 15.47], [-2.89, 10.21, 16.22], [-1.44, 11.93, 16.96], [2.89, 4.28, 18.42], [-1.44, 12.76, 19.16], [-2.89, 11.04, 19.91], [-1.44, 13.59, 21.36], [-2.89, 10.21, 22.11], [-1.44, 11.93, 22.85], [2.89, 4.28, 24.31], [-1.44, 12.78, 25.03], [-2.86, 11.06, 25.83], [-1.43, 13.66, 27.18], [-2.82, 10.32, 27.99], [-1.3, 12.04, 28.63], [-0.0, 4.3, 6.68], [1.44, 2.59, 7.48], [0.0, 0.86, 8.13], [1.45, 3.39, 9.57], [0.0, 0.0, 10.34], [1.45, 1.72, 11.06], [-0.0, 4.28, 12.53], [1.44, 2.55, 13.27], [-0.0, 0.83, 14.02], [1.44, 3.38, 15.47], [0.0, 0.0, 16.22], [1.44, 1.72, 16.96], [-0.0, 4.28, 18.42], [1.44, 2.55, 19.16], [-0.0, 0.83, 19.91], [1.44, 3.38, 21.36], [0.0, 0.0, 22.11], [1.44, 1.72, 22.85], [-0.02, 4.26, 24.31], [1.44, 2.55, 25.02], [-0.0, 0.84, 25.81], [1.4, 3.43, 27.11], [-0.0, 0.06, 27.99], [1.47, 1.79, 28.54], [-0.0, 9.4, 6.68], [1.44, 7.69, 7.48], [0.0, 5.96, 8.13], [1.45, 8.49, 9.57], [0.0, 5.11, 10.34], [1.45, 6.82, 11.06], [0.0, 9.38, 12.53], [1.44, 7.66, 13.27], [0.0, 5.93, 14.02], [1.44, 8.48, 15.47], [0.0, 5.1, 16.22], [1.44, 6.83, 16.96], [0.0, 9.38, 18.42], [1.44, 7.66, 19.16], [0.0, 5.93, 19.91], [1.44, 8.48, 21.36], [0.0, 5.1, 22.11], [1.44, 6.83, 22.85], [0.01, 9.37, 24.3], [1.44, 7.65, 25.05], [-0.02, 5.92, 25.8], [1.43, 8.49, 27.25], [0.0, 5.1, 27.89], [1.35, 6.89, 28.77], [-0.0, 14.5, 6.68], [-4.34, 7.69, 7.48], [0.0, 11.07, 8.13], [-4.33, 8.49, 9.57], [0.0, 10.21, 10.34], [1.45, 11.93, 11.06], [0.0, 14.49, 12.53], [-4.33, 7.66, 13.27], [0.0, 11.04, 14.02], [-4.33, 8.48, 15.47], [0.0, 10.21, 16.22], [1.44, 11.93, 16.96], [0.0, 14.49, 18.42], [-4.33, 7.66, 19.16], [0.0, 11.04, 19.91], [-4.33, 8.48, 21.36], [0.0, 10.21, 22.11], [1.44, 11.93, 22.85], [0.0, 14.5, 24.31], [-4.32, 7.69, 25.03], [0.02, 11.05, 25.77], [-4.29, 8.59, 27.18], [0.03, 10.28, 27.86], [1.39, 12.09, 28.64], [2.89, 9.4, 6.68], [-1.45, 2.59, 7.48], [2.89, 5.96, 8.13], [-1.44, 3.39, 9.57], [2.89, 5.11, 10.34], [4.34, 6.82, 11.06], [2.89, 9.38, 12.53], [4.33, 7.66, 13.27], [2.89, 5.93, 14.02], [-1.44, 3.38, 15.47], [2.89, 5.1, 16.22], [4.33, 6.83, 16.96], [2.89, 9.38, 18.42], [4.33, 7.66, 19.16], [2.89, 5.93, 19.91], [-1.44, 3.38, 21.36], [2.89, 5.1, 22.11], [4.33, 6.83, 22.85], [2.88, 9.38, 24.32], [4.31, 7.64, 25.08], [2.86, 5.92, 25.82], [-1.52, 3.44, 27.31], [2.81, 5.09, 27.94], [4.21, 6.77, 28.69], [-4.64, 8.37, 50.19], [-1.33, 12.97, 50.92], [-0.26, 10.92, 49.49], [3.45, 6.38, 49.07], [3.93, 3.77, 48.58], [1.7, 10.13, 47.79], [-3.67, 10.14, 47.13], [-0.17, 14.03, 46.53], [0.32, 11.42, 45.75], [3.73, 7.6, 45.05], [4.35, 4.99, 44.33], [2.05, 11.28, 43.58], [-3.15, 11.32, 42.96], [-5.33, 9.97, 42.28], [0.87, 12.55, 41.6], [-1.4, 11.3, 40.98], [4.85, 6.12, 40.22], [2.49, 4.85, 39.52], [-2.67, 12.45, 38.8], [0.81, 0.87, 38.05], [-4.39, 8.57, 37.43], [-0.8, 12.33, 36.75], [-0.37, 9.8, 36.07], [3.13, 6.0, 35.45], [3.66, 3.39, 34.66], [1.24, 9.67, 34.04], [-3.89, 9.75, 33.25], [-0.27, 13.23, 32.51], [0.09, 10.71, 31.88], [4.33, 6.81, 31.24], [-0.05, 13.76, 29.95], [2.35, 9.93, 30.67], [1.14, 5.82, 50.19], [-1.33, 5.31, 50.92], [-0.26, 3.27, 49.49], [-2.32, 8.93, 49.07], [-1.85, 6.32, 48.58], [1.7, 2.48, 47.79], [2.11, 7.58, 47.13], [-0.17, 6.37, 46.53], [0.32, 3.76, 45.75], [-2.05, 10.15, 45.05], [-1.43, 7.54, 44.33], [2.05, 3.62, 43.58], [2.63, 8.77, 42.96], [0.44, 7.42, 42.28], [0.87, 4.89, 41.6], [-1.4, 3.65, 40.98], [-0.92, 8.67, 40.22], [-3.29, 7.4, 39.52], [-2.67, 4.79, 38.8], [0.81, 8.53, 38.05], [1.39, 6.02, 37.43], [-0.8, 4.67, 36.75], [-0.37, 2.14, 36.07], [-2.64, 8.56, 35.45], [-2.2, 5.92, 34.7], [1.26, 2.16, 33.98], [2.25, 7.27, 32.98], [-0.24, 6.09, 32.7], [0.15, 3.6, 32.02], [-2.26, 9.67, 30.98], [-1.86, 7.04, 30.86], [2.16, 3.5, 30.29]], "relaxed_positions_A": [[-2.89, 9.4, 6.68], [-1.45, 7.69, 7.48], [-2.89, 5.96, 8.13], [-1.44, 8.49, 9.57], [-2.89, 5.11, 10.34], [-1.44, 6.82, 11.06], [-2.89, 9.38, 12.53], [-1.44, 7.66, 13.27], [-2.89, 5.93, 14.02], [-1.44, 8.48, 15.47], [-2.89, 5.1, 16.22], [-1.44, 6.83, 16.96], [-2.89, 9.38, 18.42], [-1.44, 7.66, 19.16], [-2.89, 5.93, 19.91], [-1.44, 8.48, 21.36], [-2.89, 5.1, 22.11], [-1.44, 6.83, 22.85], [-2.86, 9.4, 24.31], [-1.44, 7.66, 25.05], [-2.89, 5.93, 25.79], [-1.4, 8.56, 27.23], [-2.96, 5.17, 27.95], [-1.4, 6.82, 28.6], [2.89, 4.3, 6.68], [-1.45, 12.8, 7.48], [-2.89, 11.07, 8.13], [-1.44, 13.6, 9.57], [-2.89, 10.21, 10.34], [-1.44, 11.93, 11.06], [2.89, 4.28, 12.53], [-1.44, 12.76, 13.27], [-2.89, 11.04, 14.02], [-1.44, 13.59, 15.47], [-2.89, 10.21, 16.22], [-1.44, 11.93, 16.96], [2.89, 4.28, 18.42], [-1.44, 12.76, 19.16], [-2.89, 11.04, 19.91], [-1.44, 13.59, 21.36], [-2.89, 10.21, 22.11], [-1.44, 11.93, 22.85], [2.87, 4.28, 24.31], [-1.44, 12.82, 25.03], [-2.83, 11.08, 25.81], [-1.45, 13.8, 27.24], [-2.73, 10.34, 27.97], [-1.3, 12.11, 28.63], [-0.0, 4.3, 6.68], [1.44, 2.59, 7.48], [0.0, 0.86, 8.13], [1.45, 3.39, 9.57], [0.0, 0.0, 10.34], [1.45, 1.72, 11.06], [0.0, 4.28, 12.53], [1.44, 2.55, 13.27], [0.0, 0.83, 14.02], [1.44, 3.38, 15.47], [0.0, 0.0, 16.22], [1.44, 1.72, 16.96], [0.0, 4.28, 18.42], [1.44, 2.55, 19.16], [0.0, 0.83, 19.91], [1.44, 3.38, 21.36], [0.0, 0.0, 22.11], [1.44, 1.72, 22.85], [-0.03, 4.23, 24.3], [1.44, 2.54, 25.02], [0.04, 0.82, 25.84], [1.38, 3.4, 27.13], [0.27, 0.05, 28.03], [1.54, 1.8, 28.59], [-0.0, 9.4, 6.68], [1.44, 7.69, 7.48], [0.0, 5.96, 8.13], [1.45, 8.49, 9.57], [0.0, 5.11, 10.34], [1.45, 6.82, 11.06], [0.0, 9.38, 12.53], [1.44, 7.66, 13.27], [0.0, 5.93, 14.02], [1.44, 8.48, 15.47], [0.0, 5.1, 16.22], [1.44, 6.83, 16.96], [0.0, 9.38, 18.42], [1.44, 7.66, 19.16], [0.0, 5.93, 19.91], [1.44, 8.48, 21.36], [0.0, 5.1, 22.11], [1.44, 6.83, 22.85], [-0.0, 9.37, 24.3], [1.42, 7.66, 25.05], [-0.05, 5.9, 25.78], [1.4, 8.49, 27.25], [-0.12, 5.07, 27.85], [1.24, 6.89, 28.8], [-0.0, 14.5, 6.68], [-4.34, 7.69, 7.48], [0.0, 11.07, 8.13], [-4.33, 8.49, 9.57], [0.0, 10.21, 10.34], [1.45, 11.93, 11.06], [0.0, 14.49, 12.53], [-4.33, 7.66, 13.27], [0.0, 11.04, 14.02], [-4.33, 8.48, 15.47], [0.0, 10.21, 16.22], [1.44, 11.93, 16.96], [0.0, 14.49, 18.42], [-4.33, 7.66, 19.16], [0.0, 11.04, 19.91], [-4.33, 8.48, 21.36], [0.0, 10.21, 22.11], [1.44, 11.93, 22.85], [0.02, 14.5, 24.31], [-4.3, 7.68, 25.03], [0.02, 11.08, 25.77], [-4.23, 8.57, 27.19], [0.05, 10.34, 27.85], [1.45, 12.07, 28.65], [2.89, 9.4, 6.68], [-1.45, 2.59, 7.48], [2.89, 5.96, 8.13], [-1.44, 3.39, 9.57], [2.89, 5.11, 10.34], [4.34, 6.82, 11.06], [2.89, 9.38, 12.53], [4.33, 7.66, 13.27], [2.89, 5.93, 14.02], [-1.44, 3.38, 15.47], [2.89, 5.1, 16.22], [4.33, 6.83, 16.96], [2.89, 9.38, 18.42], [4.33, 7.66, 19.16], [2.89, 5.93, 19.91], [-1.44, 3.38, 21.36], [2.89, 5.1, 22.11], [4.33, 6.83, 22.85], [2.88, 9.35, 24.31], [4.31, 7.59, 25.1], [2.81, 5.92, 25.84], [-1.54, 3.32, 27.35], [2.54, 5.14, 27.97], [4.26, 6.56, 28.65], [-4.6, 8.29, 50.21], [-1.29, 12.89, 50.94], [-0.22, 10.84, 49.51], [3.49, 6.29, 49.09], [3.96, 3.69, 48.61], [1.74, 10.05, 47.81], [-3.63, 10.05, 47.15], [-0.13, 13.94, 46.55], [0.36, 11.34, 45.77], [3.77, 7.51, 45.07], [4.39, 4.9, 44.35], [2.09, 11.19, 43.6], [-3.11, 11.23, 42.98], [-5.29, 9.88, 42.3], [0.91, 12.46, 41.62], [-1.36, 11.22, 41.01], [4.89, 6.04, 40.24], [2.53, 4.76, 39.54], [-2.63, 12.36, 38.82], [0.85, 0.79, 38.07], [-4.35, 8.49, 37.45], [-0.76, 12.24, 36.77], [-0.33, 9.72, 36.09], [3.17, 5.92, 35.48], [3.67, 3.3, 34.68], [1.26, 9.54, 34.06], [-3.85, 9.68, 33.3], [-0.24, 13.18, 32.54], [0.15, 10.67, 31.92], [4.3, 6.66, 31.22], [0.08, 13.8, 30.0], [2.39, 9.94, 30.69], [1.18, 5.74, 50.21], [-1.29, 5.23, 50.94], [-0.22, 3.18, 49.51], [-2.28, 8.85, 49.09], [-1.81, 6.24, 48.61], [1.74, 2.39, 47.81], [2.15, 7.5, 47.15], [-0.13, 6.28, 46.55], [0.36, 3.68, 45.77], [-2.01, 10.06, 45.07], [-1.39, 7.45, 44.35], [2.09, 3.54, 43.6], [2.67, 8.68, 42.98], [0.48, 7.33, 42.3], [0.91, 4.81, 41.62], [-1.36, 3.56, 41.01], [-0.88, 8.59, 40.24], [-3.25, 7.32, 39.54], [-2.63, 4.71, 38.82], [0.85, 8.45, 38.07], [1.43, 5.93, 37.45], [-0.76, 4.59, 36.77], [-0.33, 2.06, 36.09], [-2.6, 8.47, 35.48], [-2.21, 5.82, 34.72], [1.27, 2.09, 34.0], [2.26, 7.08, 33.04], [-0.25, 5.94, 32.73], [0.12, 3.45, 32.0], [-2.2, 9.64, 31.0], [-1.79, 7.02, 30.91], [2.14, 3.59, 30.32]], "largest_force_eV_per_A": 0.028}, "notes_on_the_results": {"warnings": ["The joined cell has rearranged, moving an atom of Ga in AgGaTe₂ by 1.9 Å, and another search could end elsewhere.", "The crystals have begun to react or mix, and the values include that. These atoms have lost at least half of their shortest bonds to their own crystal, and are bonded to the other: 1 Ga of AgGaTe₂ (from Te to Ru) and 1 Te of AgGaTe₂ (from Ga to P)."]}, "run_times": ["structure search with the learned potential PET-MAD and D3 (208 atoms): 230 s on 16 vCPUs (Intel Xeon).", "r²SCAN+rVV10 potentials and edges of a bulk crystal in our DFT code, 2 runs (6 to 8 atoms): 6 to 8 s each on 16 vCPUs (AMD EPYC).", "HSE06 band edges of a bulk crystal in our DFT code, 2 runs (6 to 8 atoms): 5 to 13 s each on 16 vCPUs (AMD EPYC).", "r²SCAN+rVV10 relaxation of a slab in our DFT code, 5 runs (64 to 208 atoms): 72 to 3,496 s each on 16 vCPUs (AMD EPYC).", "r²SCAN+rVV10 single point of a slab in our DFT code, 5 runs (64 to 208 atoms): 37 to 517 s each on 16 vCPUs (AMD EPYC, Intel Xeon)."]}